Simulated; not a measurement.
{"formula": "YCmZr2O7", "space_group": "Imma", "property": "magnetic ground state among collinear orders", "method": {"name": "r²SCAN", "program": "dft", "known_error": "On compounds of Ce, Yb and the actinides in our tests, it told rightly whether a magnet has a net moment or is an antiferromagnet in 29 of 41, and gave moments to 30 of 43 that have no magnetic order."}, "notes": ["The moments are spins alone, and a site's is that within a sphere whose radius is about 0.4 of its atom's shortest bond.", "The values with spin–orbit coupling rest on a further run, with no atom moved and the spins started along c. All the others leave it out.", "Nearly all the compounds of Cm from which the hull is built are copies of like elements' compounds, so a missing competing phase is likelier than usual.", "The gap in r²SCAN is typically 20 to 30% too narrow, by our tests.", "With spin–orbit coupling a gap in r²SCAN is usually too narrow, so it needn't be nearer the real one than the gap without."], "caution": "Some of these results are doubtful; see the notes after them.", "values": {"magnetic_order": "antiferromagnetic", "kind_of_order_is_decided_in_this_method": true, "net_moment_μB_per_formula_unit": 0.0, "site_moments_μB": {"Cm": [6.4, -6.4]}, "with_spin_orbit": {"sizes_of_spin_moments_μB": {"Cm": 6.23}}, "without_it_on_the_same_k_points": {"sizes_of_spin_moments_μB": {"Cm": 6.4}}, "list_of_orders": [{"order": "spins opposed in all of the Cm–Cm pairs at 3.74 Å, half at 6.49 Å and half at 7.49 Å", "energy_meV_per_magnetic_atom": -7.6}, {"order": "spins opposed in all of the Cm–Cm pairs at 3.74 Å, none at 6.49 Å and 2/3 at 7.49 Å", "energy_meV_per_magnetic_atom": -7.5}, {"order": "the ground state's order (spins opposed in all of the Cm–Cm pairs at 3.74 Å, all at 6.49 Å and none at 7.49 Å)", "energy_meV_per_magnetic_atom": -7.5}, {"order": "spins opposed in half of the Cm–Cm pairs at 3.74 Å, half at 6.49 Å and half at 7.49 Å", "energy_meV_per_magnetic_atom": -3.9}, {"order": "parallel spins", "energy_meV_per_magnetic_atom": 0}]}, "structure": {"cell": {"a": 7.486, "b": 7.481, "c": 10.592}, "sites": [["Y", "4c", 0.25, 0.25, 0.25], ["Cm", "4a", 0, 0, 0], ["Zr", "4b", 0, 0, 0.5], ["Zr", "4d", 0.25, 0.25, 0.75], ["O", "4e", 0, 0.25, 0.1327], ["O", "4e", 0, 0.25, 0.4132], ["O", "4e", 0, 0.25, 0.8374], ["O", "16j", 0.2114, 0.0362, 0.6262]], "relaxed_in": "r²SCAN", "starting_structure": "a guess, made by putting other elements into another crystal's structure, with its cell estimated from like compounds, by learned potentials and a fit to DFT's volumes"}, "ground_state": {"method": "r²SCAN", "program": "dft", "energy_above_hull_meV_per_atom": 29}, "notes_on_the_results": {"notes": ["By their coarse meshes of k-points, the list's energies can be several meV off.", "Spins are opposed in all of the Cm–Cm pairs at 3.74 Å. The spins form alternating (011) layers, 3.1 Å apart.", "This is the lowest state found from eight collinear starts. The list's distances and energies, per Cm, are from rougher runs with fewer k-points, on the structure relaxed from parallel spins. With the full k-points, and relaxed only where that promised a gain, this state lies 7.5 meV per Cm below parallel spins. Relaxing this order promised next to no gain, so its structure is the one to which the parallel start relaxed. The order that is lowest in the list has no final run to set against this one, so the pattern of the opposed spins is in doubt. The list leaves out further states, from −3.8 up."]}}